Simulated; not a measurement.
{"material": "Pnma CaTiO₃(100) on F-43m CdSe(110)", "family": "junctions of semiconductors and insulators", "design": {"substrate": "CdSe F-43m", "film": "CaTiO3", "fit": 1}, "method": "One abrupt interface between two stoichiometric slabs in vacuum, at 0 K, with the film strained to the substrate. Indices are on the axes of each space group's standard setting. Each crystal was relaxed beforehand in r²SCAN+rVV10 in VASP. The learned potential PET-MAD ranked its faces and endings, and with D3 chose the arrangement, and but for magnetic metals and some other magnets set the film's thinning and inner displacements and each slab's far face, which DFT holds as they are. r²SCAN+rVV10 in our DFT code (PAW, 480 eV, dipole correction) relaxed up to 6 Å on each side of the interface, and the same atoms of each slab alone, for up to three pairs of endings. The values are those of the pair with the highest work of separation less the cost of its two cuts, which is the potential's less what the bare slabs gain in DFT. Band edges are those of the unstrained bulk crystals in HSE06, plus any spin–orbit shift from r²SCAN in VASP, lined up by the atoms' potentials in each slab's middle, and followed to the interface along any field there.", "check_against_measurements": {"summary": "The valence offsets were compared with published measurements on 103 pairs, whatever face was measured, and the conduction offsets on 40, many of them derived from measured gaps. They were 0.91 and 0.93 eV off (root mean square). Half of the valence offsets were within 0.38 eV, but 19 missed by over 1 eV, and the worst by 3.9 eV. Sorted afterwards, those with a face that is said to be made neutral by a partly filled plane, or with a warning of a field, did no better than predicting no change, and those with a gap of over 6 eV were about 1.2 eV off. The work and the dipole are unchecked. About a fifth of the library was added after this comparison: most of its magnets, ordered alloys and semimetals, every crystal of over 24 atoms, and those with Pr, Nd or a noble gas.", "properties": {"valence offset": {"bar": "missed, with a mean error in a change of 0.92 eV, against a bar of 0.35 and 1.76 for predicting no change", "least_change_taken_as_resolved": "0.95 eV"}, "conduction offset": {"bar": "missed, with a mean error in a change of 0.70 eV, against a bar of 0.35 and 1.42 for predicting no change", "least_change_taken_as_resolved": "0.95 eV"}}}, "known_limit": "Our DFT code often warns that a k-mesh, which is shifted off Γ, lacks the crystal's symmetry. For 107 bulk crystals with that warning, the HSE06 gaps were within 0.1 eV of VASP's. Its effect on the slabs is untested.", "warnings": ["Nothing tests how far the two crystals would react in time, or whether this interface could be grown. Other faces, endings or oxygen contents can give very different values."], "caution": "Some of these results are doubtful; see the notes after them.", "substrate": {"formula": "CdSe", "space_group": "F-43m", "lattice_lengths_A": [6.111, 6.111, 6.111], "face": "(110)", "cells_in_the_ending": 1, "outer_planes_before_relaxing": "CdSe, CdSe at 2.2 Å", "on_the_relaxed_bare_face": "each element's outermost atom lies at a depth of 0.0 Å for Se and 0.7 Å for Cd", "hse06_gap_eV": 1.39, "r2scan_rvv10_gap_without_spin_orbit_coupling_eV": 1.01, "spin_orbit_coupling_included": true, "bare_ionisation_energy_eV": 6.19, "bare_electron_affinity_eV": 4.79}, "film": {"formula": "CaTiO3", "space_group": "Pnma", "lattice_lengths_A": [5.444, 7.62, 5.363], "face": "(100)", "cells_in_the_ending": 1, "outer_planes_before_relaxing": "O₂, CaTi₂O at 1.1 Å, CaO at 1.3 Å, O₂ at 2.3 Å", "on_the_relaxed_bare_face": "each element's outermost atom lies at a depth of 0.0 Å for O, 0.7 Å for Ca and 0.9 Å for Ti", "note": "The lattice lengths are the unstrained crystal's, and the bare levels the strained film's.", "hse06_gap_eV": 3.93, "r2scan_rvv10_gap_without_spin_orbit_coupling_eV": 2.82, "spin_orbit_coupling_included": false, "bare_ionisation_energy_eV": 7.59, "bare_electron_affinity_eV": 3.67}, "fit": "2 cells of CaTiO₃(100) on 3 of CdSe(110), with [010] along [1-1-2], in 79.2 Å² and 206 atoms; the film is strained by −1.3% and −1.8% in the plane and +1.2% along its normal", "values": {"valence_offset_eV": -2.15, "conduction_offset_eV": 0.38, "work_of_separation_J_per_m2": 0.43, "shortest_distance_across_A": 2.24, "interface_dipole_eV": -0.74, "alignment": "straddling (type I), with the lower conduction edge in CdSe and the higher valence edge in CdSe"}, "standard_errors": {}, "definitions": {"valence_offset_eV": "The film's valence edge less the substrate's.", "conduction_offset_eV": "The film's conduction edge less the substrate's.", "work_of_separation_J_per_m2": "The energy to part the interface into two relaxed slabs, with the film still strained.", "shortest_distance_across_A": "The shortest distance between an atom of the substrate and one of the film.", "interface_dipole_eV": "How far joining raises the film's levels against the substrate's, from where a common vacuum level puts them."}, "search": ["the learned potential PET-MAD, with D3's dispersion, relaxed 32 placings, and has a work of separation of 0.47 J/m² for this one", "CdSe ends, before relaxing and in one cell of its face, in CdSe, CdSe at 2.2 Å", "CaTiO₃ ends, before relaxing and in one cell of its face, in O₂, CaTi₂O at 1.1 Å, CaO at 1.3 Å, O₂ at 2.3 Å"], "other_endings": [], "bonding": "shortest distance across 2.24 Å (O–Cd, the film's atom first); contacts within 1.17 times their covalent radii and 0.7 Å of both atoms' shortest: O–Cd 2.5 per nm² at 2.24–2.41 Å, Ti–Se 1.3 per nm² at 2.87 Å, Ca–Se 2.5 per nm² at 3.01–3.28 Å", "structure": {"cell_A": [[4.321, 6.111, 0.0], [-8.642, 6.111, 0.0], [0.0, 0.0, 56.0]], "symbols": "Cd Se Cd Se Cd Se Cd Se Cd Se Cd Se Cd Se Cd Se Cd Se Cd Se Cd Se Cd Se Cd Se Cd Se Cd Se Cd Se Cd Se Cd Se Cd Se Cd Se Cd Se Cd Se Cd Se Cd Se Cd Se Cd Se Cd Se Cd Se Cd Se Cd Se Cd Se Cd Se Cd Se O O Ca O Ti Ti O Ca O O O O Ca O Ti Ti O Ca O O O O Ca O Ti Ti O Ca O O O O Ca O Ti Ti O Ca O O O O Ca O Ti Ti O Ca O O O O Ca O Ti Ti O Ca O O O O Ca O Ti Ti O Ca O O O O Ca O Ti Ti O Ca O O O O Ca O Ti Ti O Ca O O O O Ca O Ti Ti O Ca O O O O Ca O Ti Ti O Ca O O O O Ca O Ti Ti O Ca O O O O Ca O Ti Ti O Ca O O O O Ca O Ti Ti O Ca O O", "substrate_atoms": 66, "positions_from_the_learned_potential_A": [[-4.32, 6.59, 7.7], [-2.15, 7.8, 6.97], [-2.16, 9.18, 9.19], [-4.32, 10.71, 9.36], [-4.32, 6.15, 11.52], [-2.16, 7.68, 11.43], [-2.16, 9.17, 13.63], [-4.32, 10.69, 13.63], [-4.32, 6.11, 15.79], [-2.16, 7.64, 15.79], [-2.16, 9.17, 17.95], [-4.32, 10.69, 17.95], [-4.32, 6.11, 20.11], [-2.16, 7.64, 20.11], [-2.16, 9.17, 22.27], [-4.32, 10.69, 22.27], [-4.26, 5.99, 24.53], [-2.18, 7.65, 24.43], [-2.08, 9.23, 26.54], [-4.3, 10.62, 26.31], [-4.55, 6.62, 28.56], [-2.29, 7.97, 28.83], [0.0, 0.48, 7.7], [-6.48, 7.8, 6.97], [2.17, 3.07, 9.19], [0.0, 4.6, 9.36], [0.01, 0.04, 11.52], [-6.48, 7.68, 11.43], [2.16, 3.06, 13.63], [-0.0, 4.58, 13.63], [0.0, 0.0, 15.79], [-6.48, 7.64, 15.79], [2.16, 3.06, 17.95], [-0.0, 4.58, 17.95], [-0.0, 0.0, 20.11], [-6.48, 7.64, 20.11], [2.16, 3.06, 22.27], [-0.0, 4.58, 22.27], [-0.04, 0.12, 24.33], [-6.42, 7.57, 24.34], [2.05, 3.2, 26.29], [-0.19, 4.59, 26.53], [-8.3, 6.12, 28.26], [-6.69, 8.04, 28.48], [0.0, 6.59, 7.7], [-2.15, 1.69, 6.97], [-2.16, 3.07, 9.19], [-4.32, 4.6, 9.36], [0.01, 6.15, 11.52], [-2.16, 1.57, 11.43], [-2.16, 3.06, 13.63], [-4.32, 4.58, 13.63], [0.0, 6.11, 15.79], [2.16, 7.64, 15.79], [-2.16, 3.06, 17.95], [-4.32, 4.58, 17.95], [0.0, 6.11, 20.11], [-2.16, 1.53, 20.11], [-2.16, 3.06, 22.27], [-4.32, 4.58, 22.27], [-0.02, 6.15, 24.39], [-2.21, 1.6, 24.52], [-2.16, 2.84, 26.94], [-4.24, 4.61, 26.83], [-0.27, 6.23, 28.53], [2.28, 7.11, 28.87], [-4.79, 3.9, 49.03], [-2.52, 7.1, 49.03], [-2.81, 4.9, 48.35], [1.11, 6.71, 48.45], [0.57, 4.89, 48.12], [-1.67, 1.72, 48.12], [-5.11, 6.53, 48.32], [-0.67, 7.97, 47.9], [-3.0, 3.04, 46.95], [-1.11, 5.7, 46.95], [-5.47, 4.17, 46.47], [-3.01, 7.65, 46.47], [-0.81, 3.49, 45.64], [-0.44, 7.81, 45.46], [-1.79, 6.46, 45.38], [-3.94, 3.42, 45.38], [-3.27, 5.23, 45.27], [-2.84, 9.51, 45.05], [-2.55, 2.83, 44.2], [-0.77, 5.35, 44.2], [-5.08, 3.84, 43.76], [-2.56, 7.4, 43.76], [-2.88, 4.95, 42.86], [1.05, 6.75, 42.71], [0.32, 4.98, 42.6], [-1.84, 1.93, 42.6], [-4.74, 6.26, 42.49], [-0.8, 8.07, 42.34], [-2.92, 3.07, 41.45], [-1.12, 5.62, 41.44], [-5.44, 4.09, 41.01], [-2.92, 7.65, 41.0], [-0.8, 3.48, 40.1], [-0.42, 7.79, 39.96], [-1.84, 6.51, 39.85], [-4.0, 3.45, 39.85], [-3.27, 5.23, 39.74], [-2.88, 9.53, 39.59], [-2.57, 2.82, 38.69], [-0.76, 5.36, 38.69], [-5.08, 3.84, 38.25], [-2.56, 7.4, 38.25], [-2.88, 4.95, 37.35], [1.05, 6.75, 37.2], [0.32, 4.98, 37.09], [-1.84, 1.93, 37.09], [-4.74, 6.26, 36.98], [-0.8, 8.07, 36.84], [-2.91, 3.04, 35.95], [-1.1, 5.62, 35.95], [-5.44, 4.07, 35.5], [-2.91, 7.66, 35.5], [-0.83, 3.45, 34.66], [-0.44, 7.79, 34.4], [-1.9, 6.54, 34.36], [-4.03, 3.47, 34.31], [-3.26, 5.22, 34.31], [-2.87, 9.54, 34.1], [-2.53, 2.77, 33.24], [-0.74, 5.28, 33.27], [-4.97, 3.93, 32.74], [-2.55, 7.24, 32.72], [-2.96, 5.06, 31.82], [1.2, 6.62, 31.73], [0.13, 4.97, 31.74], [-2.05, 2.13, 31.5], [-4.75, 6.27, 31.09], [-0.81, 8.04, 31.43], [-3.26, 3.1, 30.71], [-1.02, 5.73, 30.59], [-0.46, 0.84, 49.03], [1.8, 4.04, 49.03], [-7.13, 7.96, 48.35], [-3.21, 9.77, 48.45], [-3.76, 7.95, 48.12], [-6.0, 4.78, 48.12], [-0.78, 3.47, 48.32], [-4.99, 11.03, 47.9], [-7.32, 6.09, 46.95], [-5.43, 8.76, 46.95], [-1.15, 1.12, 46.47], [1.31, 4.6, 46.47], [-5.13, 6.54, 45.64], [-4.76, 10.86, 45.46], [-6.11, 9.51, 45.38], [-8.26, 6.48, 45.38], [1.05, 2.17, 45.27], [1.48, 6.45, 45.05], [-6.87, 5.88, 44.2], [-5.09, 8.4, 44.2], [-0.76, 0.78, 43.76], [1.76, 4.34, 43.76], [-7.2, 8.01, 42.86], [-3.27, 9.81, 42.71], [-4.0, 8.04, 42.6], [-6.16, 4.98, 42.6], [-0.42, 3.21, 42.49], [3.52, 5.01, 42.34], [-7.24, 6.12, 41.45], [-5.44, 8.67, 41.44], [-1.12, 1.04, 41.01], [1.4, 4.6, 41.0], [-5.13, 6.54, 40.1], [-4.74, 10.85, 39.96], [-6.16, 9.57, 39.85], [-8.32, 6.51, 39.85], [1.05, 2.17, 39.74], [1.44, 6.48, 39.59], [-6.89, 5.87, 38.69], [-5.08, 8.42, 38.69], [-0.76, 0.78, 38.25], [1.76, 4.34, 38.25], [-7.2, 8.01, 37.35], [-3.27, 9.81, 37.2], [-4.0, 8.04, 37.09], [-6.16, 4.98, 37.09], [-0.42, 3.21, 36.98], [3.52, 5.01, 36.84], [-7.22, 6.1, 35.93], [-5.43, 8.68, 35.94], [-1.1, 1.03, 35.48], [1.42, 4.6, 35.47], [-5.16, 6.54, 34.68], [-4.72, 10.84, 34.38], [2.44, 3.47, 34.32], [0.25, 0.44, 34.28], [1.08, 2.16, 34.24], [1.46, 6.53, 34.08], [-6.81, 5.89, 33.16], [-4.99, 8.34, 33.26], [-0.66, 0.8, 32.72], [1.76, 4.22, 32.69], [1.34, 1.93, 31.66], [-2.97, 9.63, 31.72], [-4.17, 8.12, 31.63], [-6.27, 5.13, 31.62], [-0.46, 3.2, 31.33], [3.5, 5.04, 31.39], [-7.49, 5.87, 30.53], [-5.36, 9.01, 30.74]], "relaxed_positions_A": [[-4.32, 6.59, 7.7], [-2.15, 7.8, 6.97], [-2.16, 9.18, 9.19], [-4.32, 10.71, 9.36], [-4.32, 6.15, 11.52], [-2.16, 7.68, 11.43], [-2.16, 9.17, 13.63], [-4.32, 10.69, 13.63], [-4.32, 6.11, 15.79], [-2.16, 7.64, 15.79], [-2.16, 9.17, 17.95], [-4.32, 10.69, 17.95], [-4.32, 6.11, 20.11], [-2.16, 7.64, 20.11], [-2.16, 9.17, 22.27], [-4.32, 10.69, 22.27], [-4.26, 5.99, 24.54], [-2.18, 7.64, 24.42], [-2.07, 9.23, 26.52], [-4.29, 10.61, 26.3], [-4.55, 6.63, 28.57], [-2.29, 7.99, 28.83], [0.0, 0.48, 7.7], [-6.48, 7.8, 6.97], [2.17, 3.07, 9.19], [0.0, 4.6, 9.36], [0.01, 0.04, 11.52], [-6.48, 7.68, 11.43], [2.16, 3.06, 13.63], [0.0, 4.58, 13.63], [0.0, 0.0, 15.79], [-6.48, 7.64, 15.79], [2.16, 3.06, 17.95], [0.0, 4.58, 17.95], [0.0, 0.0, 20.11], [-6.48, 7.64, 20.11], [2.16, 3.06, 22.27], [0.0, 4.58, 22.27], [-0.05, 0.12, 24.33], [-6.43, 7.56, 24.33], [2.05, 3.21, 26.27], [-0.19, 4.59, 26.52], [-8.3, 6.11, 28.27], [-6.7, 8.04, 28.47], [0.0, 6.59, 7.7], [-2.15, 1.69, 6.97], [-2.16, 3.07, 9.19], [-4.32, 4.6, 9.36], [0.01, 6.15, 11.52], [-2.16, 1.57, 11.43], [-2.16, 3.06, 13.63], [-4.32, 4.58, 13.63], [0.0, 6.11, 15.79], [2.16, 7.64, 15.79], [-2.16, 3.06, 17.95], [-4.32, 4.58, 17.95], [0.0, 6.11, 20.11], [-2.16, 1.53, 20.11], [-2.16, 3.06, 22.27], [-4.32, 4.58, 22.27], [-0.02, 6.15, 24.39], [-2.22, 1.61, 24.52], [-2.16, 2.83, 26.95], [-4.23, 4.61, 26.83], [-0.3, 6.23, 28.54], [2.27, 7.09, 28.87], [-4.78, 3.9, 49.04], [-2.52, 7.1, 49.04], [-2.81, 4.9, 48.35], [1.11, 6.71, 48.46], [0.57, 4.89, 48.12], [-1.67, 1.72, 48.12], [-5.1, 6.52, 48.33], [-0.67, 7.97, 47.9], [-3.0, 3.03, 46.96], [-1.11, 5.7, 46.96], [-5.47, 4.17, 46.48], [-3.01, 7.65, 46.48], [-0.81, 3.48, 45.65], [-0.44, 7.81, 45.46], [-1.79, 6.46, 45.38], [-3.93, 3.42, 45.38], [-3.27, 5.23, 45.27], [-2.84, 9.51, 45.06], [-2.55, 2.83, 44.21], [-0.77, 5.35, 44.21], [-5.08, 3.84, 43.77], [-2.56, 7.4, 43.77], [-2.88, 4.95, 42.86], [1.05, 6.75, 42.72], [0.32, 4.98, 42.61], [-1.84, 1.93, 42.61], [-4.74, 6.26, 42.5], [-0.8, 8.07, 42.35], [-2.92, 3.07, 41.45], [-1.12, 5.62, 41.45], [-5.44, 4.09, 41.01], [-2.92, 7.65, 41.01], [-0.8, 3.48, 40.11], [-0.42, 7.79, 39.96], [-1.84, 6.51, 39.85], [-4.0, 3.45, 39.85], [-3.27, 5.22, 39.74], [-2.88, 9.53, 39.6], [-2.57, 2.82, 38.7], [-0.76, 5.36, 38.7], [-5.08, 3.84, 38.26], [-2.56, 7.4, 38.26], [-2.88, 4.95, 37.36], [1.05, 6.75, 37.21], [0.32, 4.98, 37.1], [-1.84, 1.93, 37.1], [-4.74, 6.26, 36.99], [-0.8, 8.07, 36.84], [-2.91, 3.04, 35.96], [-1.1, 5.62, 35.96], [-5.44, 4.06, 35.51], [-2.91, 7.67, 35.5], [-0.83, 3.46, 34.67], [-0.43, 7.79, 34.39], [-1.9, 6.54, 34.36], [-4.02, 3.47, 34.31], [-3.26, 5.22, 34.31], [-2.86, 9.53, 34.1], [-2.52, 2.78, 33.24], [-0.75, 5.28, 33.27], [-4.98, 3.93, 32.73], [-2.55, 7.24, 32.72], [-2.96, 5.04, 31.84], [1.18, 6.62, 31.73], [0.13, 4.97, 31.74], [-2.04, 2.13, 31.5], [-4.74, 6.26, 31.08], [-0.8, 8.03, 31.44], [-3.25, 3.1, 30.71], [-1.04, 5.73, 30.6], [-0.46, 0.84, 49.04], [1.8, 4.04, 49.04], [-7.13, 7.96, 48.35], [-3.21, 9.77, 48.46], [-3.75, 7.95, 48.12], [-5.99, 4.78, 48.12], [-0.78, 3.47, 48.33], [-4.99, 11.03, 47.9], [-7.32, 6.09, 46.96], [-5.43, 8.75, 46.96], [-1.15, 1.12, 46.48], [1.31, 4.59, 46.48], [-5.13, 6.54, 45.65], [-4.76, 10.86, 45.46], [-6.11, 9.51, 45.38], [-8.26, 6.48, 45.38], [1.05, 2.17, 45.27], [1.48, 6.45, 45.06], [-6.87, 5.88, 44.21], [-5.09, 8.4, 44.21], [-0.76, 0.78, 43.77], [1.76, 4.34, 43.77], [-7.2, 8.0, 42.86], [-3.27, 9.81, 42.72], [-4.0, 8.04, 42.61], [-6.16, 4.98, 42.61], [-0.42, 3.21, 42.5], [3.52, 5.01, 42.35], [-7.24, 6.12, 41.45], [-5.44, 8.67, 41.45], [-1.12, 1.03, 41.01], [1.4, 4.6, 41.01], [-5.12, 6.54, 40.11], [-4.74, 10.85, 39.96], [-6.16, 9.56, 39.85], [-8.32, 6.51, 39.85], [1.05, 2.17, 39.74], [1.44, 6.48, 39.6], [-6.89, 5.87, 38.7], [-5.08, 8.42, 38.7], [-0.76, 0.78, 38.26], [1.76, 4.34, 38.26], [-7.2, 8.0, 37.36], [-3.27, 9.81, 37.21], [-4.0, 8.04, 37.1], [-6.16, 4.98, 37.1], [-0.42, 3.21, 36.99], [3.52, 5.01, 36.84], [-7.23, 6.1, 35.93], [-5.43, 8.68, 35.95], [-1.11, 1.02, 35.49], [1.42, 4.61, 35.48], [-5.16, 6.54, 34.69], [-4.72, 10.84, 34.38], [2.45, 3.47, 34.32], [0.25, 0.44, 34.29], [1.08, 2.16, 34.26], [1.46, 6.52, 34.07], [-6.8, 5.91, 33.16], [-5.0, 8.34, 33.26], [-0.67, 0.8, 32.72], [1.76, 4.23, 32.7], [1.35, 1.92, 31.69], [-2.99, 9.64, 31.72], [-4.16, 8.11, 31.64], [-6.26, 5.13, 31.63], [-0.45, 3.19, 31.32], [3.53, 5.02, 31.41], [-7.49, 5.88, 30.54], [-5.36, 9.0, 30.76]], "largest_force_eV_per_A": 0.034}, "notes_on_the_results": {"warnings": ["The slab of CaTiO₃ carries a field, by which its levels are put 0.13 eV lower at the interface than in its middle. The values are less sure for that."]}, "run_times": ["structure search with the learned potential PET-MAD and D3 (206 atoms): 376 s on 16 vCPUs (AMD EPYC).", "r²SCAN+rVV10 potentials and edges of a bulk crystal in our DFT code, 2 runs (2 to 20 atoms): 6 to 10 s each on 16 vCPUs (AMD EPYC, Intel Xeon).", "HSE06 band edges of a bulk crystal in our DFT code (2 atoms): 11 s on 16 vCPUs (Intel Xeon).", "HSE06 band edges of a bulk crystal in our DFT code (20 atoms): 12 s on 60 vCPUs (AMD EPYC).", "r²SCAN+rVV10 relaxation of a slab in our DFT code, 3 runs (66 to 206 atoms): 23 to 545 s each on 16 vCPUs (AMD EPYC, Intel Xeon).", "r²SCAN+rVV10 single point of a slab in our DFT code, 3 runs (66 to 206 atoms): 42 to 838 s each on 16 vCPUs (AMD EPYC, Intel Xeon)."]}